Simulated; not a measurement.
{"material": "R-3c Fe₂O₃(01-12) on Fm-3m ZrO₂(110)", "family": "junctions of semiconductors and insulators", "design": {"substrate": "ZrO2 Fm-3m", "film": "Fe2O3", "fit": 1}, "method": "One abrupt interface between two stoichiometric slabs in vacuum, at 0 K, with the film strained to the substrate. Indices are on the axes of each space group's standard setting. Each crystal was relaxed beforehand in r²SCAN+rVV10 in VASP. The learned potential PET-MAD ranked its faces and endings, and with D3 chose the arrangement, and but for magnetic metals and some other magnets set the film's thinning and inner displacements and each slab's far face, which DFT holds as they are. r²SCAN+rVV10 in our DFT code (PAW, 480 eV, dipole correction) relaxed up to 6 Å on each side of the interface, and the same atoms of each slab alone, for up to three pairs of endings. The values are those of the pair with the highest work of separation less the cost of its two cuts, which is the potential's less what the bare slabs gain in DFT. Band edges are those of the unstrained bulk crystals in HSE06, plus any spin–orbit shift from r²SCAN in VASP, lined up by the atoms' potentials in each slab's middle, and followed to the interface along any field there.", "check_against_measurements": {"summary": "The valence offsets were compared with published measurements on 103 pairs, whatever face was measured, and the conduction offsets on 40, many of them derived from measured gaps. They were 0.91 and 0.93 eV off (root mean square). Half of the valence offsets were within 0.38 eV, but 19 missed by over 1 eV, and the worst by 3.9 eV. Sorted afterwards, those with a face that is said to be made neutral by a partly filled plane, or with a warning of a field, did no better than predicting no change, and those with a gap of over 6 eV were about 1.2 eV off. The work and the dipole are unchecked. About a fifth of the library was added after this comparison: most of its magnets, ordered alloys and semimetals, every crystal of over 24 atoms, and those with Pr, Nd or a noble gas.", "properties": {"valence offset": {"bar": "missed, with a mean error in a change of 0.92 eV, against a bar of 0.35 and 1.76 for predicting no change", "least_change_taken_as_resolved": "0.95 eV"}, "conduction offset": {"bar": "missed, with a mean error in a change of 0.70 eV, against a bar of 0.35 and 1.42 for predicting no change", "least_change_taken_as_resolved": "0.95 eV"}}}, "known_limit": "Our DFT code often warns that a k-mesh, which is shifted off Γ, lacks the crystal's symmetry. For 107 bulk crystals with that warning, the HSE06 gaps were within 0.1 eV of VASP's. Its effect on the slabs is untested.", "warnings": ["HSE06 can miss a magnet's gap by over 1 eV. It makes those of iron(III)'s and chromium(III)'s oxides too wide, and those of manganese(II)'s compounds too narrow.", "Nothing tests how far the two crystals would react in time, or whether this interface could be grown. Other faces, endings or oxygen contents can give very different values."], "substrate": {"formula": "ZrO2", "space_group": "Fm-3m", "lattice_lengths_A": [5.081, 5.081, 5.081], "face": "(110)", "cells_in_the_ending": 1, "outer_planes_before_relaxing": "ZrO₂, ZrO₂ at 1.8 Å", "on_the_relaxed_bare_face": "each element's outermost atom lies at a depth of 0.0 Å for O and 0.3 Å for Zr", "hse06_gap_eV": 5.0, "r2scan_rvv10_gap_without_spin_orbit_coupling_eV": 3.89, "spin_orbit_coupling_included": true, "bare_ionisation_energy_eV": 6.53, "bare_electron_affinity_eV": 1.54}, "film": {"formula": "Fe2O3", "space_group": "R-3c", "lattice_lengths_A": [4.993, 4.993, 13.698], "face": "(01-12)", "cells_in_the_ending": 1, "outer_planes_before_relaxing": "O₂, Fe₂ at 0.4 Å, O₂ at 1.1 Å, Fe₂ at 1.9 Å", "on_the_relaxed_bare_face": "each element's outermost atom lies at a depth of 0.0 Å for O and 0.4 Å for Fe", "space_group_note": "The group is that without the spins. The cell was relaxed in a magnetic order of lower symmetry.", "note": "The lattice lengths are the unstrained crystal's, and the bare levels the strained film's.", "hse06_gap_eV": 3.44, "r2scan_rvv10_gap_without_spin_orbit_coupling_eV": 1.54, "spin_orbit_coupling_included": false, "bare_ionisation_energy_eV": 6.94, "bare_electron_affinity_eV": 3.5}, "fit": "2 cells of Fe₂O₃(01-12) on 3 of ZrO₂(110), with [2-1-10] along [001], in 54.8 Å² and 219 atoms; the film is strained by +1.8% and −0.2% in the plane and −0.5% along its normal", "values": {"valence_offset_eV": 0.55, "conduction_offset_eV": -1.0, "work_of_separation_J_per_m2": 1.84, "shortest_distance_across_A": 1.89, "interface_dipole_eV": 0.96, "alignment": "straddling (type I), with the lower conduction edge in Fe₂O₃ and the higher valence edge in Fe₂O₃"}, "standard_errors": {}, "definitions": {"valence_offset_eV": "The film's valence edge less the substrate's.", "conduction_offset_eV": "The film's conduction edge less the substrate's.", "work_of_separation_J_per_m2": "The energy to part the interface into two relaxed slabs, with the film still strained.", "shortest_distance_across_A": "The shortest distance between an atom of the substrate and one of the film.", "interface_dipole_eV": "How far joining raises the film's levels against the substrate's, from where a common vacuum level puts them."}, "search": ["the learned potential PET-MAD, with D3's dispersion, relaxed 32 placings, and has a work of separation of 2.04 J/m² for this one", "ZrO₂ ends, before relaxing and in one cell of its face, in ZrO₂, ZrO₂ at 1.8 Å", "Fe₂O₃ ends, before relaxing and in one cell of its face, in O₂, Fe₂ at 0.4 Å, O₂ at 1.1 Å, Fe₂ at 1.9 Å", "the potential has no spin, and was given Ga in place of Fe"], "other_endings": [], "bonding": "shortest distance across 1.89 Å (Fe–O, the film's atom first); contacts within 1.17 times their covalent radii and 0.7 Å of both atoms' shortest: Fe–O 5.5 per nm² at 1.89–1.94 Å, O–Zr 7.3 per nm² at 2.09–2.68 Å", "magnetism": ["bulk Fe₂O₃ is antiferromagnetic, with 3.9 µB on Fe, which came lowest from 10 collinear starts in VASP's r²SCAN before it was relaxed, by 102 meV for each magnetic atom; longer and non-collinear orders weren't tried, and the real crystal's may differ", "in our DFT code's spheres, which differ from VASP's, its magnetic atoms nearest the interface have 3.5 to 3.8 µB on Fe, against 3.5 µB on Fe at the bare face; inside the slab they have 3.7 µB on Fe", "Fe₂O₃'s cells are counted as magnetic ones, and its slab's moments needn't cancel", "with spins started as in the bulk, the joined cell has 0.0 µB, and its parts 0.0"], "moments_of_the_structures_atoms_bohr_magnetons": [-0.0, 0.0, 0.0, -0.0, 0.0, 0.0, -0.0, 0.0, 0.0, -0.0, 0.0, 0.0, -0.0, 0.0, 0.0, -0.0, 0.0, 0.0, -0.0, 0.0, 0.0, -0.0, -0.0, 0.0, 0.0, -0.0, -0.0, -0.0, 0.0, -0.0, -0.01, -0.15, -0.0, -0.0, 0.0, 0.0, -0.0, 0.0, 0.0, -0.0, 0.0, 0.0, -0.0, 0.0, 0.0, -0.0, 0.0, 0.0, -0.0, 0.0, 0.0, 0.0, 0.0, 0.0, 0.0, -0.0, 0.0, 0.0, 0.0, 0.0, 0.01, 0.01, -0.0, 0.0, -0.0, 0.19, -0.0, 0.0, 0.0, -0.0, 0.0, 0.0, -0.0, 0.0, 0.0, -0.0, 0.0, 0.0, -0.0, 0.0, 0.0, -0.0, 0.0, 0.0, -0.0, 0.0, -0.0, 0.0, 0.0, 0.0, 0.0, 0.0, 0.0, 0.0, 0.0, -0.0, 0.0, 0.01, 0.14, 0.18, -0.18, 3.58, -3.57, -0.01, 0.01, 3.7, -3.71, 0.07, -0.07, 0.01, -0.02, 3.65, -3.65, 0.0, 0.01, 3.7, -3.7, -0.01, -0.0, -0.01, -0.0, 3.7, -3.71, 0.01, 0.01, 3.7, -3.71, -0.01, -0.0, -0.01, -0.0, 3.7, -3.71, 0.01, 0.01, 3.71, -3.71, -0.01, -0.0, -0.0, 0.01, 3.69, -3.71, 0.0, 0.01, 3.59, -3.67, -0.02, -0.03, -0.01, -0.12, 3.66, -3.67, -0.05, 0.01, 3.7, -3.54, 0.11, -0.14, 0.18, -0.18, 3.58, -3.57, -0.01, 0.01, 3.7, -3.71, 0.07, -0.07, 0.01, -0.02, 3.65, -3.65, 0.0, 0.01, 3.7, -3.7, -0.01, -0.0, -0.01, -0.0, 3.7, -3.71, 0.01, 0.01, 3.7, -3.71, -0.01, -0.0, -0.01, -0.0, 3.7, -3.71, 0.01, 0.01, 3.7, -3.71, -0.01, 0.0, -0.01, -0.0, 3.7, -3.68, 0.01, -0.01, 3.71, -3.68, 0.0, 0.0, -0.02, 0.03, 3.74, -3.75, -0.04, 0.02, 3.69, -3.76, 0.11, -0.1], "structure": {"cell_A": [[0.0, 5.081, 0.0], [-10.778, 0.0, 0.0], [0.0, 0.0, 53.76]], "symbols": "Zr O O Zr O O Zr O O Zr O O Zr O O Zr O O Zr O O Zr O O Zr O O Zr O O Zr O O Zr O O Zr O O Zr O O Zr O O Zr O O Zr O O Zr O O Zr O O Zr O O Zr O O Zr O O Zr O O Zr O O Zr O O Zr O O Zr O O Zr O O Zr O O Zr O O Zr O O Zr O O Zr O O O O Fe Fe O O Fe Fe O O O O Fe Fe O O Fe Fe O O O O Fe Fe O O Fe Fe O O O O Fe Fe O O Fe Fe O O O O Fe Fe O O Fe Fe O O O O Fe Fe O O Fe Fe O O O O Fe Fe O O Fe Fe O O O O Fe Fe O O Fe Fe O O O O Fe Fe O O Fe Fe O O O O Fe Fe O O Fe Fe O O O O Fe Fe O O Fe Fe O O O O Fe Fe O O Fe Fe O O", "substrate_atoms": 99, "positions_from_the_learned_potential_A": [[-7.18, 5.08, 7.05], [-5.39, 1.23, 6.79], [-5.39, 3.86, 6.79], [-5.39, 2.54, 8.45], [-7.18, 3.8, 8.63], [-7.18, 1.27, 8.63], [-7.19, 0.0, 10.49], [-5.39, 1.27, 10.42], [-5.39, 3.82, 10.42], [-5.39, 2.54, 12.21], [-7.19, 3.81, 12.21], [-7.19, 1.27, 12.21], [-7.19, 0.0, 14.01], [-5.39, 1.27, 14.01], [-5.39, 3.81, 14.01], [-5.39, 2.54, 15.8], [-7.19, 3.81, 15.8], [-7.19, 1.27, 15.8], [-7.19, 0.0, 17.6], [-5.39, 1.27, 17.6], [-5.39, 3.81, 17.6], [-5.39, 2.54, 19.4], [-7.19, 3.81, 19.4], [-7.19, 1.27, 19.4], [-7.16, 5.08, 21.18], [-5.37, 1.12, 21.09], [-5.43, 3.68, 21.25], [-5.39, 2.6, 23.06], [-7.39, 3.86, 22.98], [-7.03, 1.31, 22.98], [-7.15, 5.07, 24.71], [-5.48, 1.39, 25.09], [-5.38, 3.99, 24.47], [-3.59, 5.08, 7.05], [-1.8, 1.23, 6.79], [-1.8, 3.86, 6.79], [-1.79, 2.54, 8.45], [-3.59, 3.8, 8.63], [-3.59, 1.27, 8.63], [-3.59, 0.0, 10.49], [-1.8, 1.27, 10.42], [-1.8, 3.82, 10.42], [-1.8, 2.54, 12.21], [-3.59, 3.81, 12.21], [-3.59, 1.27, 12.21], [-3.59, 0.0, 14.01], [-1.8, 1.27, 14.01], [-1.8, 3.81, 14.01], [-1.8, 2.54, 15.8], [-3.59, 3.81, 15.8], [-3.59, 1.27, 15.8], [-3.59, 0.0, 17.6], [-1.8, 1.27, 17.6], [-1.8, 3.81, 17.6], [-1.8, 2.54, 19.4], [-3.59, 3.81, 19.4], [-3.59, 1.27, 19.4], [-3.6, 5.06, 21.18], [-1.9, 1.22, 21.24], [-1.62, 3.72, 21.21], [-1.83, 2.42, 23.15], [-3.42, 3.87, 22.87], [-3.74, 1.34, 23.04], [-3.63, 0.04, 24.68], [-1.68, 0.91, 24.57], [-2.59, 3.37, 25.15], [-10.78, 5.08, 7.05], [-8.98, 1.23, 6.79], [-8.98, 3.86, 6.79], [-8.98, 2.54, 8.45], [-10.78, 3.8, 8.63], [-10.78, 1.27, 8.63], [-0.0, 0.0, 10.49], [-8.98, 1.27, 10.42], [-8.98, 3.82, 10.42], [-8.98, 2.54, 12.21], [0.0, 3.81, 12.21], [0.0, 1.27, 12.21], [0.0, 0.0, 14.01], [-8.98, 1.27, 14.01], [-8.98, 3.81, 14.01], [-8.98, 2.54, 15.8], [0.0, 3.81, 15.8], [0.0, 1.27, 15.8], [0.0, 0.0, 17.6], [-8.98, 1.27, 17.6], [-8.98, 3.81, 17.6], [-8.98, 2.54, 19.4], [0.0, 3.81, 19.4], [0.0, 1.27, 19.4], [-0.04, 0.0, 21.14], [-8.88, 1.27, 21.2], [-9.13, 3.78, 21.21], [-8.98, 2.43, 22.98], [-0.02, 3.61, 23.45], [-10.76, 1.18, 22.85], [-10.6, 5.05, 24.82], [-8.97, 1.13, 24.55], [-8.73, 3.74, 25.27], [-8.48, 1.94, 46.97], [-0.39, 2.99, 46.97], [-9.38, 3.54, 46.54], [-1.29, 1.4, 46.54], [-10.63, 0.23, 46.01], [-7.93, 4.7, 46.01], [-9.1, 1.14, 45.22], [-1.02, 3.79, 45.21], [-9.84, 2.93, 44.76], [-1.76, 2.0, 44.77], [-0.85, 4.53, 43.43], [-8.94, 0.41, 43.44], [-1.61, 1.2, 43.06], [-9.68, 3.73, 43.06], [-8.19, 2.75, 42.36], [-0.14, 2.19, 42.33], [-1.34, 3.74, 41.58], [-9.43, 1.19, 41.58], [-7.52, 0.43, 41.23], [-10.19, 4.52, 41.23], [-9.28, 1.97, 39.82], [-1.23, 2.97, 39.82], [-10.07, 3.74, 39.47], [-7.37, 1.21, 39.47], [-0.49, 0.21, 38.72], [-8.61, 4.73, 38.69], [-9.81, 1.2, 37.95], [-1.73, 3.73, 37.94], [-10.61, 2.97, 37.59], [-7.88, 1.98, 37.59], [-1.59, 4.51, 36.18], [-9.7, 0.43, 36.18], [-7.77, 1.2, 35.83], [-10.46, 3.75, 35.83], [-8.97, 2.75, 35.09], [-0.92, 2.19, 35.05], [-7.51, 3.74, 34.31], [-10.21, 1.19, 34.31], [-8.3, 0.43, 33.95], [-0.19, 4.52, 33.95], [-10.06, 1.97, 32.55], [-7.4, 2.97, 32.55], [-0.07, 3.74, 32.19], [-8.15, 1.21, 32.19], [-1.31, 0.2, 31.5], [-9.36, 4.74, 31.49], [-10.61, 1.22, 30.82], [-7.88, 3.75, 30.75], [-0.59, 2.97, 30.41], [-8.62, 1.99, 30.36], [-7.71, 4.52, 29.03], [-10.54, 0.42, 29.17], [-8.29, 1.23, 28.66], [-0.46, 3.82, 28.7], [-9.81, 2.84, 27.94], [-1.66, 2.2, 27.82], [-8.37, 3.84, 27.16], [-0.05, 1.24, 27.52], [-9.08, 0.56, 27.07], [-0.74, 4.69, 26.75], [-3.09, 1.94, 46.97], [-5.78, 2.99, 46.97], [-3.99, 3.54, 46.54], [-6.68, 1.4, 46.54], [-5.24, 0.23, 46.01], [-2.55, 4.7, 46.01], [-3.71, 1.14, 45.22], [-6.4, 3.79, 45.21], [-4.45, 2.93, 44.76], [-7.14, 2.0, 44.77], [-6.24, 4.53, 43.43], [-3.55, 0.41, 43.44], [-7.0, 1.2, 43.06], [-4.3, 3.73, 43.06], [-2.8, 2.75, 42.36], [-5.53, 2.19, 42.33], [-6.73, 3.74, 41.58], [-4.04, 1.19, 41.58], [-2.13, 0.43, 41.23], [-4.8, 4.52, 41.23], [-3.89, 1.97, 39.82], [-6.61, 2.97, 39.82], [-4.68, 3.74, 39.47], [-1.98, 1.21, 39.47], [-5.88, 0.21, 38.72], [-3.22, 4.73, 38.69], [-4.43, 1.2, 37.95], [-7.12, 3.73, 37.94], [-5.22, 2.97, 37.59], [-2.49, 1.98, 37.59], [-6.98, 4.51, 36.18], [-4.31, 0.43, 36.18], [-2.38, 1.2, 35.83], [-5.07, 3.75, 35.83], [-3.58, 2.75, 35.09], [-6.31, 2.19, 35.05], [-2.12, 3.74, 34.31], [-4.82, 1.19, 34.31], [-2.91, 0.43, 33.95], [-5.58, 4.52, 33.95], [-4.67, 1.97, 32.55], [-2.01, 2.97, 32.55], [-5.46, 3.74, 32.19], [-2.76, 1.21, 32.19], [-6.66, 0.22, 31.47], [-3.99, 4.74, 31.43], [-5.18, 1.22, 30.7], [-2.53, 3.72, 30.72], [-5.93, 2.97, 30.33], [-3.26, 1.95, 30.32], [-2.34, 4.47, 28.93], [-5.06, 0.46, 28.91], [-3.15, 1.12, 28.56], [-5.83, 3.8, 28.53], [-4.36, 2.73, 27.71], [-7.02, 2.33, 27.75], [-2.72, 3.63, 27.01], [-5.5, 1.29, 27.01], [-3.62, 0.29, 26.77], [-6.55, 4.73, 26.77]], "relaxed_positions_A": [[-7.18, 5.08, 7.05], [-5.39, 1.23, 6.79], [-5.39, 3.86, 6.79], [-5.39, 2.54, 8.45], [-7.18, 3.8, 8.63], [-7.18, 1.27, 8.63], [-7.19, 0.0, 10.49], [-5.39, 1.27, 10.42], [-5.39, 3.82, 10.42], [-5.39, 2.54, 12.21], [-7.19, 3.81, 12.21], [-7.19, 1.27, 12.21], [-7.19, 0.0, 14.01], [-5.39, 1.27, 14.01], [-5.39, 3.81, 14.01], [-5.39, 2.54, 15.8], [-7.19, 3.81, 15.8], [-7.19, 1.27, 15.8], [-7.19, 0.0, 17.6], [-5.39, 1.27, 17.6], [-5.39, 3.81, 17.6], [-5.39, 2.54, 19.4], [-7.19, 3.81, 19.4], [-7.19, 1.27, 19.4], [-7.17, 5.08, 21.17], [-5.37, 1.14, 21.1], [-5.43, 3.7, 21.24], [-5.39, 2.6, 23.05], [-7.37, 3.85, 22.97], [-7.05, 1.3, 22.96], [-7.15, 5.06, 24.68], [-5.48, 1.39, 25.05], [-5.37, 3.98, 24.48], [-3.59, 5.08, 7.05], [-1.8, 1.23, 6.79], [-1.8, 3.86, 6.79], [-1.79, 2.54, 8.45], [-3.59, 3.8, 8.63], [-3.59, 1.27, 8.63], [-3.59, 0.0, 10.49], [-1.8, 1.27, 10.42], [-1.8, 3.82, 10.42], [-1.8, 2.54, 12.21], [-3.59, 3.81, 12.21], [-3.59, 1.27, 12.21], [-3.59, 0.0, 14.01], [-1.8, 1.27, 14.01], [-1.8, 3.81, 14.01], [-1.8, 2.54, 15.8], [-3.59, 3.81, 15.8], [-3.59, 1.27, 15.8], [-3.59, 0.0, 17.6], [-1.8, 1.27, 17.6], [-1.8, 3.81, 17.6], [-1.8, 2.54, 19.4], [-3.59, 3.81, 19.4], [-3.59, 1.27, 19.4], [-3.6, 5.07, 21.17], [-1.89, 1.21, 21.24], [-1.62, 3.71, 21.22], [-1.83, 2.42, 23.13], [-3.43, 3.86, 22.86], [-3.73, 1.34, 23.03], [-3.64, 0.04, 24.66], [-1.69, 0.9, 24.58], [-2.57, 3.36, 25.13], [-10.78, 5.08, 7.05], [-8.98, 1.23, 6.79], [-8.98, 3.86, 6.79], [-8.98, 2.54, 8.45], [-10.78, 3.8, 8.63], [-10.78, 1.27, 8.63], [-0.0, 0.0, 10.49], [-8.98, 1.27, 10.42], [-8.98, 3.82, 10.42], [-8.98, 2.54, 12.21], [0.0, 3.81, 12.21], [0.0, 1.27, 12.21], [0.0, 0.0, 14.01], [-8.98, 1.27, 14.01], [-8.98, 3.81, 14.01], [-8.98, 2.54, 15.8], [0.0, 3.81, 15.8], [0.0, 1.27, 15.8], [0.0, 0.0, 17.6], [-8.98, 1.27, 17.6], [-8.98, 3.81, 17.6], [-8.98, 2.54, 19.4], [0.0, 3.81, 19.4], [0.0, 1.27, 19.4], [-0.04, -0.0, 21.14], [-8.9, 1.26, 21.19], [-9.12, 3.78, 21.21], [-8.98, 2.43, 22.98], [-0.03, 3.64, 23.43], [-10.75, 1.2, 22.86], [-10.6, 5.06, 24.82], [-8.96, 1.14, 24.57], [-8.75, 3.74, 25.22], [-8.45, 1.96, 47.06], [-0.36, 3.01, 47.06], [-9.34, 3.55, 46.64], [-1.26, 1.41, 46.64], [-10.6, 0.24, 46.1], [-7.9, 4.72, 46.1], [-9.07, 1.16, 45.31], [-0.98, 3.81, 45.31], [-9.81, 2.95, 44.86], [-1.72, 2.02, 44.86], [-0.82, 4.55, 43.53], [-8.91, 0.43, 43.53], [-1.58, 1.22, 43.16], [-9.65, 3.75, 43.15], [-8.15, 2.76, 42.45], [-0.11, 2.21, 42.42], [-1.31, 3.76, 41.68], [-9.39, 1.2, 41.68], [-7.49, 0.45, 41.32], [-10.15, 4.53, 41.32], [-9.25, 1.99, 39.91], [-1.19, 2.98, 39.92], [-10.04, 3.76, 39.56], [-7.34, 1.23, 39.56], [-0.46, 0.22, 38.82], [-8.58, 4.75, 38.78], [-9.78, 1.22, 38.04], [-1.7, 3.75, 38.04], [-10.57, 2.99, 37.68], [-7.85, 1.99, 37.69], [-1.56, 4.53, 36.28], [-9.67, 0.44, 36.28], [-7.73, 1.22, 35.92], [-10.42, 3.77, 35.93], [-8.93, 2.76, 35.18], [-0.89, 2.21, 35.15], [-7.48, 3.76, 34.4], [-10.18, 1.2, 34.4], [-8.27, 0.45, 34.05], [-0.16, 4.53, 34.05], [-10.03, 1.99, 32.64], [-7.36, 2.98, 32.64], [-0.04, 3.76, 32.29], [-8.12, 1.23, 32.29], [-1.28, 0.22, 31.56], [-9.34, 4.73, 31.56], [-10.58, 1.23, 30.86], [-7.87, 3.76, 30.76], [-0.57, 2.96, 30.44], [-8.61, 2.0, 30.41], [-7.74, 4.56, 29.05], [-10.53, 0.4, 29.2], [-8.35, 1.25, 28.65], [-0.47, 3.75, 28.72], [-9.76, 2.8, 27.97], [-1.65, 2.2, 27.86], [-8.37, 3.82, 27.12], [-0.09, 1.17, 27.52], [-9.16, 0.52, 27.02], [-0.78, 4.64, 26.74], [-3.06, 1.96, 47.06], [-5.75, 3.01, 47.06], [-3.95, 3.55, 46.64], [-6.65, 1.41, 46.64], [-5.21, 0.24, 46.1], [-2.51, 4.72, 46.1], [-3.68, 1.16, 45.31], [-6.37, 3.81, 45.31], [-4.42, 2.95, 44.86], [-7.11, 2.02, 44.86], [-6.21, 4.55, 43.53], [-3.52, 0.43, 43.53], [-6.97, 1.22, 43.16], [-4.26, 3.75, 43.15], [-2.76, 2.76, 42.45], [-5.49, 2.21, 42.42], [-6.7, 3.76, 41.68], [-4.01, 1.2, 41.68], [-2.1, 0.45, 41.32], [-4.76, 4.53, 41.32], [-3.86, 1.99, 39.91], [-6.58, 2.98, 39.92], [-4.65, 3.76, 39.56], [-1.95, 1.23, 39.56], [-5.85, 0.22, 38.82], [-3.19, 4.75, 38.78], [-4.39, 1.22, 38.04], [-7.09, 3.75, 38.04], [-5.18, 2.99, 37.68], [-2.46, 1.99, 37.69], [-6.95, 4.53, 36.28], [-4.28, 0.44, 36.28], [-2.34, 1.22, 35.92], [-5.03, 3.77, 35.93], [-3.55, 2.76, 35.18], [-6.28, 2.21, 35.15], [-2.09, 3.76, 34.4], [-4.79, 1.2, 34.4], [-2.88, 0.45, 34.05], [-5.55, 4.53, 34.05], [-4.64, 1.99, 32.64], [-1.97, 2.98, 32.64], [-5.43, 3.76, 32.29], [-2.73, 1.23, 32.29], [-6.64, 0.24, 31.53], [-3.97, 4.73, 31.5], [-5.19, 1.23, 30.73], [-2.53, 3.74, 30.75], [-5.92, 2.98, 30.34], [-3.25, 1.98, 30.36], [-2.36, 4.51, 28.98], [-5.07, 0.45, 28.95], [-3.16, 1.15, 28.6], [-5.81, 3.78, 28.55], [-4.33, 2.76, 27.72], [-7.02, 2.31, 27.75], [-2.7, 3.65, 26.99], [-5.5, 1.27, 26.98], [-3.65, 0.29, 26.74], [-6.59, 4.74, 26.74]], "largest_force_eV_per_A": 0.056}, "run_times": ["structure search with the learned potential PET-MAD and D3 (219 atoms): 718 s on 16 vCPUs (AMD EPYC).", "r²SCAN+rVV10 potentials and edges of a bulk crystal in our DFT code, 2 runs (3 to 10 atoms): 3 to 8 s each on 16 vCPUs (AMD EPYC).", "HSE06 band edges of a bulk crystal in our DFT code, 2 runs (3 to 10 atoms): 7 to 16 s each on 16 vCPUs (AMD EPYC, Intel Xeon).", "r²SCAN+rVV10 relaxation of a slab in our DFT code (219 atoms): 1,390 s on 60 vCPUs (Intel Xeon).", "r²SCAN+rVV10 single point of a slab in our DFT code (219 atoms): 271 s on 60 vCPUs (Intel Xeon).", "r²SCAN+rVV10 relaxation of a slab in our DFT code, 2 runs (99 to 120 atoms): 86 to 363 s each on 16 vCPUs (Intel Xeon).", "r²SCAN+rVV10 single point of a slab in our DFT code, 2 runs (99 to 120 atoms): 42 to 179 s each on 16 vCPUs (Intel Xeon)."]}